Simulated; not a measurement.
{"subject": "a clean grain boundary", "material": "WSi2 (C11b)", "boundary": "(312) twin boundary", "method": "Plane-wave PAW DFT in our DFT code, at 0 K, without vibrations or spin–orbit coupling. The cell is a periodic bicrystal of 78 atoms, with two equivalent boundaries about 13 Å apart. r²SCAN relaxed its atoms (to 0.01 eV/Å, from a shaken start in place of the program's test for saddles) and its third vector, with the other two held at r²SCAN's bulk lattice. The boundary's energy is the bicrystal's excess over the perfect crystal, on the same k-points in the plane. The work of separation is the energy to part one boundary into two faces in the same repeat, so it has no plastic work and no larger reconstruction. The faces are as the cut leaves them, and may keep part of the boundary. r²SCAN relaxed the faces on a coarser mesh, and their energy is on the bicrystal's. The values in PBEsol and RPBE are single points on r²SCAN's structures, scaled evenly to each method's own bulk volume. The bicrystal's mesh has 80 k-points, a Gaussian smearing of 0.15 eV is extrapolated to none, and the smooth cutoff's middle is 450 eV in r²SCAN, 450 eV in PBEsol and 450 eV in RPBE. The search for lower electronic states was on for these energies.", "search": "Potentials only proposed the structures. 2,641 trials, many with annealing, varied the grains' slide and the boundary's number of atoms, in repeats of up to 2 coincidence cells, at the crystal's own composition. Most ran on the learned potential NEP89, and the learned potential PET-MAD ranked the best. The first two searches, which were independent, ended on the same energy. r²SCAN relaxed 6 candidates, and this is the lowest that ended soundly, or the simplest within 0.003 J/m² plus 0.7% of it. The cut is the weakest that the potential found among 63 flat and wavy ones.", "lab_check": "Our energies of conducting compounds' boundaries have no lab check, as we found no usable measurement.", "our_tests": "These are of samples from all our crystals. Of 62 boundaries searched again, about three times as long and from other seeds, 4 fell by 3 to 5% in energy and no other by over 1%. In 30, grains 1.7 times as thick changed the energy by 1.3% on average (at most 6.5%), and the excess volume by 0.03 Å (10% of its mean). Relaxing 13 again, with no symmetry and the program's own tolerances and test for saddles, left 12 within 0.5%, while one grain of the other transformed. On six, VASP's r²SCAN was within 3% of our DFT code's in the work of separation, and in the energy within 4%, or 0.003 J/m² for a twin of 0.02.", "doubts": ["Its work of separation is an upper bound, as a larger repeat or a further search may find a weaker cut."], "geometry": {"relation": "The upper grain is the lower one turned by 180° about the boundary's normal.", "disorientation_deg": 47, "lower_grain's_directions": {"x": "[1-1-1]"}, "r²SCAN_lattice_constants_A": [3.212, 3.212, 7.804], "in_series": ["twins by 180° about the boundary's normal"]}, "boundary_energy_J_m2": {"r²SCAN": 2.113, "PBEsol": 2.131, "RPBE": 1.877}, "work_of_separation_J_m2": {"r²SCAN": 2.84, "PBEsol": 3.18, "RPBE": 2.4}, "agreement": "The methods agree on the sign of the boundary's energy, and span 12% of r²SCAN's value. The methods agree on the sign of the work of separation, and span 27% of r²SCAN's value.", "r²SCAN_form": {"about": "A bond joins unlike atoms within 3.27 Å, so any between like atoms go uncounted. An atom is disturbed if its nearest shells, of twelve or more atoms, lie, as a root mean square, over a tenth of the shortest bond from their places in either grain. A hole's radius is the distance from its middle to the nearest nucleus. Counts are for one boundary.", "excess_volume_A3_per_A2": 0.36, "repeat_in_coincidence_cells": 1, "repeat's_area_A2": 40.9, "the_boundary's_plane_is": "a glide plane", "disturbed_atoms_per_nm2": 44.0, "net_bonds_missing_per_nm2": 14.7, "bonds_cut_in_separation_per_nm2": 14.7, "shortest_distances_A": {"bicrystal": {"Si–Si": 2.44, "Si–W": 2.43, "W–W": 3.11}, "bulk": {"Si–Si": 2.58, "Si–W": 2.61, "W–W": 3.21}}, "roomiest_hole's_radius_A": {"bicrystal": 2.21, "bulk": 1.74}}, "r²SCAN_sites": {"about": "The 10 most disturbed of the boundary's unlike sites, and then the bulk's.", "columns": ["element", "height_over_the_boundary_A", "in_each_repeat", "bonds", "shortest_bond_A", "mean_bond_A", "voronoi_volume_A3", "bader_charge_e"], "rows": [["Si", 0.06, 2, 4, 2.52, 2.63, 15.2, -0.11], ["Si", 1.22, 2, 4, 2.43, 2.51, 13.8, -0.15], ["W", 0.81, 2, 8, 2.43, 2.54, 14.5, 0.04], ["Si", 1.09, 2, 5, 2.54, 2.75, 14.0, -0.01], ["Si", 2.02, 2, 4, 2.5, 2.58, 15.5, -0.02], ["W", 1.71, 2, 9, 2.52, 2.63, 14.8, 0.24], ["W", 2.63, 2, 10, 2.56, 2.62, 13.7, 0.15], ["Si", 2.3, 2, 5, 2.49, 2.6, 13.2, -0.08], ["Si", 3.26, 2, 5, 2.57, 2.61, 13.5, -0.07], ["Si", 3.0, 2, 5, 2.55, 2.59, 13.4, -0.05], ["W", "bulk", null, 10, 2.61, 2.61, 13.4, 0.1], ["Si", "bulk", null, 5, 2.61, 2.61, 13.4, -0.05]]}, "r²SCAN_other_forms": [{"repeat_in_coincidence_cells": 1, "boundary_energy_J_m2": 2.209, "excess_volume_A3_per_A2": 0.56}, {"repeat_in_coincidence_cells": 1, "boundary_energy_J_m2": 2.222, "excess_volume_A3_per_A2": 0.31}], "r²SCAN_structure": {"about": "The relaxed bicrystal, in Cartesian Å. One boundary lies at z = 13.14, and the other at about 0.", "cell": [[4.515, 0.0, 0.0], [-0.055, 9.07, 0.0], [0.0, 0.0, 26.281]], "atoms": ["Si 2.36 9.01 0.06", "W -0.01 7.91 0.81", "Si 2.29 6.70 1.09", "Si 1.16 2.69 1.22", "W 3.42 1.67 1.71", "Si 0.00 5.73 2.02", "Si 1.16 0.50 2.30", "W 2.23 4.55 2.63", "Si 3.33 8.49 3.00", "Si 4.47 3.42 3.26", "W 1.08 7.37 3.67", "Si 2.26 2.25 3.94", "Si 3.34 6.24 4.27", "W 4.51 1.13 4.63", "Si 1.11 5.10 4.91", "Si 2.25 0.00 5.29", "W 3.36 3.97 5.57", "Si -0.04 7.93 5.91", "Si 1.10 2.83 6.24", "W 2.22 6.80 6.57", "Si 3.39 1.70 6.90", "Si 4.47 5.67 7.23", "W 1.13 0.57 7.57", "Si 2.24 4.53 7.85", "Si 3.33 8.50 8.23", "W -0.02 3.40 8.51", "Si 1.09 7.36 8.87", "Si 2.23 2.29 9.20", "W 3.35 6.24 9.47", "Si 0.01 1.11 9.88", "Si 1.10 5.11 10.15", "W 2.21 9.06 10.51", "Si 3.33 4.03 10.84", "Si 4.44 7.88 11.12", "W 1.07 2.86 11.43", "Si 3.32 1.85 11.92", "Si 2.14 6.90 12.05", "W 4.44 5.69 12.33", "Si 2.07 4.60 13.08", "Si 2.10 0.06 13.20", "W 4.47 1.16 13.95", "Si 2.17 2.37 14.23", "Si 3.30 6.38 14.36", "W 1.04 7.40 14.85", "Si 4.46 3.34 15.16", "Si 3.30 8.57 15.44", "W 2.23 4.52 15.77", "Si 1.13 0.58 16.14", "Si -0.01 5.65 16.40", "W 3.38 1.70 16.81", "Si 2.20 6.82 17.08", "Si 1.12 2.83 17.41", "W -0.05 7.94 17.77", "Si 3.35 3.97 18.05", "Si 2.21 9.07 18.43", "W 1.10 5.10 18.71", "Si 4.50 1.14 19.05", "Si 3.36 6.24 19.38", "W 2.24 2.27 19.71", "Si 1.07 7.37 20.04", "Si -0.01 3.40 20.37", "W 3.33 8.50 20.71", "Si 2.22 4.54 20.99", "Si 1.13 0.57 21.37", "W 4.48 5.67 21.65", "Si 3.37 1.71 22.01", "Si 2.23 6.78 22.34", "W 1.11 2.83 22.61", "Si 4.45 7.96 23.02", "Si 3.36 3.96 23.29", "W 2.25 0.01 23.65", "Si 1.13 5.04 23.98", "Si 0.02 1.19 24.26", "W 3.39 6.21 24.57", "Si 1.14 7.22 25.06", "Si 2.32 2.17 25.19", "W 0.02 3.38 25.47", "Si 2.39 4.47 26.22"]}, "run_times": ["search for the boundary's low forms, on the learned potential NEP89 (in LAMMPS) and the learned potential PET-MAD, 4 runs: 792 to 1,030 s each on 16 vCPUs (AMD EPYC, Intel Xeon).", "r²SCAN relaxation of the bulk, in our DFT code (3 atoms): 136 s on 16 vCPUs (AMD EPYC).", "r²SCAN relaxation of one form of the boundary, with single points of it and of the perfect crystal, in our DFT code, 4 runs (78 atoms): 181 to 217 s each on 16 vCPUs (AMD EPYC).", "r²SCAN relaxation of one form of the boundary, with single points of it and of the perfect crystal, in our DFT code, 2 runs (150 atoms): 241 to 367 s each on 32 vCPUs (AMD EPYC).", "r²SCAN single points of the bicrystal and the perfect crystal, in our DFT code, 3 runs (78 atoms): 281 to 375 s each on 16 vCPUs (AMD EPYC).", "search for the weakest cut, on the learned potential PET-MAD (78 atoms): 76 s on 16 vCPUs (AMD EPYC).", "r²SCAN relaxation and single point of the cleaved cell, in our DFT code (78 atoms): 490 s on 16 vCPUs (AMD EPYC).", "PBEsol relaxation of the bulk, in our DFT code (3 atoms): 106 s on 16 vCPUs (AMD EPYC).", "PBEsol single points of the bicrystal and the perfect crystal, in our DFT code (78 atoms): 168 s on 16 vCPUs (AMD EPYC).", "PBEsol single point of the cleaved cell, in our DFT code (78 atoms): 213 s on 16 vCPUs (AMD EPYC).", "RPBE relaxation of the bulk, in our DFT code (3 atoms): 105 s on 16 vCPUs (AMD EPYC).", "RPBE single points of the bicrystal and the perfect crystal, in our DFT code (78 atoms): 158 s on 16 vCPUs (AMD EPYC).", "RPBE single point of the cleaved cell, in our DFT code (78 atoms): 267 s on 16 vCPUs (AMD EPYC)."]}